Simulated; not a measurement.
{"material": "P6₃/mmc BaNiO₃(10-10) on Pnma LaCrO₃(110)", "family": "junctions of semiconductors and insulators", "design": {"substrate": "LaCrO3", "film": "BaNiO3", "fit": 1}, "method": "One abrupt interface between two stoichiometric slabs in vacuum, at 0 K, with the film strained to the substrate. Indices are on the axes of each space group's standard setting. Each crystal was relaxed beforehand in r²SCAN+rVV10 in VASP. The learned potential PET-MAD ranked its faces and endings, and with D3 chose the arrangement, and but for magnetic metals and some other magnets set the film's thinning and inner displacements and each slab's far face, which DFT holds as they are. r²SCAN+rVV10 in our DFT code (PAW, 480 eV, dipole correction) relaxed up to 6 Å on each side of the interface, and the same atoms of each slab alone, for up to three pairs of endings. The values are those of the pair with the highest work of separation less the cost of its two cuts, which is the potential's less what the bare slabs gain in DFT. Band edges are those of the unstrained bulk crystals in HSE06, plus any spin–orbit shift from r²SCAN in VASP, lined up by the atoms' potentials in each slab's middle, and followed to the interface along any field there.", "check_against_measurements": {"summary": "The valence offsets were compared with published measurements on 103 pairs, whatever face was measured, and the conduction offsets on 40, many of them derived from measured gaps. They were 0.91 and 0.93 eV off (root mean square). Half of the valence offsets were within 0.38 eV, but 19 missed by over 1 eV, and the worst by 3.9 eV. Sorted afterwards, those with a face that is said to be made neutral by a partly filled plane, or with a warning of a field, did no better than predicting no change, and those with a gap of over 6 eV were about 1.2 eV off. The work and the dipole are unchecked. About a fifth of the library was added after this comparison: most of its magnets, ordered alloys and semimetals, every crystal of over 24 atoms, and those with Pr, Nd or a noble gas.", "properties": {"valence offset": {"bar": "missed, with a mean error in a change of 0.92 eV, against a bar of 0.35 and 1.76 for predicting no change", "least_change_taken_as_resolved": "0.95 eV"}, "conduction offset": {"bar": "missed, with a mean error in a change of 0.70 eV, against a bar of 0.35 and 1.42 for predicting no change", "least_change_taken_as_resolved": "0.95 eV"}}}, "warnings": ["HSE06 can miss a magnet's gap by over 1 eV. It makes those of iron(III)'s and chromium(III)'s oxides too wide, and those of manganese(II)'s compounds too narrow.", "Nothing tests how far the two crystals would react in time, or whether this interface could be grown. Other faces, endings or oxygen contents can give very different values."], "caution": "Some of these results are doubtful; see the notes after them.", "substrate": {"formula": "LaCrO3", "space_group": "Pnma", "lattice_lengths_A": [5.47, 7.74, 5.513], "face": "(110)", "cells_in_the_ending": 1, "outer_planes_before_relaxing": "LaO₂, O at 0.3 Å, Cr₂ at 1.2 Å, LaO₃ at 2.2 Å (the cut goes through a plane of La₂O₅, and leaves it partly filled, with LaO₂)", "on_the_relaxed_bare_face": "each element's outermost atom lies at a depth of 0.0 Å for O, 0.0 Å for La and 1.1 Å for Cr", "space_group_note": "The group is that without the spins. The cell was relaxed in a magnetic order of lower symmetry.", "hse06_gap_eV": 4.41, "r2scan_rvv10_gap_without_spin_orbit_coupling_eV": 2.45, "spin_orbit_coupling_included": false, "bare_ionisation_energy_eV": 5.76, "bare_electron_affinity_eV": 1.35}, "film": {"formula": "BaNiO3", "space_group": "P6_3/mmc", "lattice_lengths_A": [5.616, 5.616, 4.764], "face": "(10-10)", "cells_in_the_ending": 1, "outer_planes_before_relaxing": "BaO, O₂ at 0.9 Å, Ni₂ at 1.6 Å, O₂ at 2.3 Å", "on_the_relaxed_bare_face": "each element's outermost atom lies at a depth of 0.0 Å for Ba, 0.0 Å for O and 1.4 Å for Ni", "note": "The lattice lengths are the unstrained crystal's, and the bare levels the strained film's.", "hse06_gap_eV": 3.2, "r2scan_rvv10_gap_without_spin_orbit_coupling_eV": 1.62, "spin_orbit_coupling_included": true, "bare_ionisation_energy_eV": 5.19, "bare_electron_affinity_eV": 1.99}, "fit": "2 cells of BaNiO₃(10-10) on 1 of LaCrO₃(110), with [1-210] along [001], in 52.2 Å² and 190 atoms; the film is strained by −0.5% and −1.8% in the plane and +0.9% along its normal", "values": {"valence_offset_eV": -0.73, "conduction_offset_eV": -1.94, "work_of_separation_J_per_m2": 1.09, "shortest_distance_across_A": 2.59, "interface_dipole_eV": -1.3, "alignment": "staggered (type II), with the lower conduction edge in BaNiO₃ and the higher valence edge in LaCrO₃"}, "standard_errors": {"valence_offset_eV": 0.08, "conduction_offset_eV": 0.08, "interface_dipole_eV": 0.09}, "definitions": {"valence_offset_eV": "The film's valence edge less the substrate's.", "conduction_offset_eV": "The film's conduction edge less the substrate's.", "work_of_separation_J_per_m2": "The energy to part the interface into two relaxed slabs, with the film still strained.", "shortest_distance_across_A": "The shortest distance between an atom of the substrate and one of the film.", "interface_dipole_eV": "How far joining raises the film's levels against the substrate's, from where a common vacuum level puts them.", "standard_errors": "Rough allowances for tied endings, a field in a slab, charge in r²SCAN's bands or a semimetal's gap on the k-mesh. They aren't statistical, and leave out the method's own error."}, "search": ["the learned potential PET-MAD, with D3's dispersion, relaxed 30 placings of 3 pairs of endings, and has a work of separation of 1.17 J/m² for this one", "LaCrO₃ ends, before relaxing and in one cell of its face, in LaO₂, O at 0.3 Å, Cr₂ at 1.2 Å, LaO₃ at 2.2 Å (the cut goes through a plane of La₂O₅, and leaves it partly filled, with LaO₂)", "BaNiO₃ ends, before relaxing and in one cell of its face, in BaO, O₂ at 0.9 Å, Ni₂ at 1.6 Å, O₂ at 2.3 Å", "the potential has no spin, and was given Ga in place of Cr"], "other_endings": ["in the same DFT with LaCrO₃ ending in LaO, O₂ at 0.3 Å, Cr₂ at 1.4 Å, LaO₃ at 2.4 Å (the cut goes through a plane of LaO₃, and leaves it partly filled, with LaO), which ranks 0.07 J/m² behind: valence offset −0.76 eV, conduction offset −1.97 eV, dipole −1.29 eV and work of separation 1.05 J/m², with a bare ionisation energy of 5.72 eV for LaCrO₃ and O–La nearest across (its joined cell's furthest atom, of O, moved 0.75 Å; less sure, for states deep in a bare slab's gap)", "in the same DFT with LaCrO₃ ending in LaO₂, O at 0.4 Å, Cr₂ at 1.2 Å, LaO₃ at 2.2 Å (the cut goes through a plane of La₂O₅, and leaves it partly filled, with LaO₂), which ranks 0.08 J/m² behind: valence offset −0.89 eV, conduction offset −2.10 eV, dipole −1.49 eV and work of separation 1.09 J/m², with a bare ionisation energy of 5.78 eV for LaCrO₃ and O–La nearest across (its joined cell's furthest atom, of O, moved 0.35 Å; less sure, for a field in a slab and states deep in a bare slab's gap)", "another pair of endings ties with the first, in this ranking or in the potential's alone, so its values could have come first"], "bonding": "shortest distance across 2.59 Å (O–La, the film's atom first); contacts within 1.17 times their covalent radii and 0.7 Å of both atoms' shortest: O–La 5.7 per nm² at 2.59–2.85 Å, Ba–O 5.7 per nm² at 2.60–2.94 Å, Ni–La 1.9 per nm² at 3.27 Å", "magnetism": ["bulk LaCrO₃ is antiferromagnetic, with 2.7 µB on Cr, which came lowest from 4 collinear starts in VASP's r²SCAN before it was relaxed, by 28 meV for each magnetic atom; longer and non-collinear orders weren't tried, and the real crystal's may differ", "in our DFT code's spheres, which differ from VASP's, its magnetic atoms nearest the interface have 2.2 µB on Cr, against 2.1 to 2.2 µB on Cr at the bare face; inside the slab they have 2.3 µB on Cr", "LaCrO₃'s cells are counted as magnetic ones, and its slab's moments needn't cancel", "LaCrO₃'s edges leave out spin–orbit coupling", "with spins started as in the bulk, the joined cell has −6.0 µB, and its parts −6.0"], "moments_of_the_structures_atoms_bohr_magnetons": [-0.02, -0.05, -0.02, -0.03, -2.18, -2.07, -0.05, -0.01, 0.01, -0.01, -0.01, 0.02, -0.01, -0.01, 2.28, 2.28, 0.0, -0.0, 0.0, 0.0, -0.0, 0.01, -0.0, -0.02, -2.31, -2.3, -0.0, -0.0, 0.0, 0.0, 0.0, -0.0, -0.0, 0.0, 2.32, 2.32, 0.0, 0.0, -0.0, 0.0, 0.0, 0.0, 0.0, -0.0, -2.32, -2.32, -0.0, -0.0, 0.0, -0.0, -0.0, -0.0, 0.0, 0.0, 2.32, 2.32, -0.0, -0.0, 0.0, 0.0, -0.0, 0.0, 0.0, 0.0, -2.31, -2.31, -0.01, -0.0, 0.0, -0.01, -0.0, -0.0, -0.0, -0.0, 2.28, 2.28, -0.02, -0.01, 0.01, -0.0, -0.01, -0.01, -0.0, -0.03, -2.17, -2.15, -0.03, -0.01, -0.02, -0.02, 0.0, -0.0, -0.0, 0.0, 0.0, -0.0, 0.0, -0.0, 0.0, -0.0, 0.0, -0.0, 0.0, 0.0, -0.0, -0.0, 0.0, 0.0, -0.0, -0.0, -0.0, -0.0, -0.0, -0.0, -0.0, -0.0, 0.0, 0.0, 0.0, -0.0, -0.0, -0.0, -0.0, -0.0, -0.0, -0.0, 0.0, 0.0, 0.0, -0.0, -0.0, -0.0, 0.0, -0.0, -0.01, -0.01, 0.0, 0.0, 0.0, -0.0, -0.0, -0.0, -0.0, -0.0, -0.0, -0.0, -0.0, 0.0, 0.0, 0.0, -0.0, -0.0, 0.0, -0.0, -0.0, -0.0, 0.0, 0.0, 0.0, 0.0, 0.0, -0.0, -0.0, -0.0, -0.0, -0.0, 0.0, 0.0, 0.0, -0.0, -0.0, -0.0, 0.0, 0.0, -0.0, -0.0, 0.0, 0.0, 0.0, -0.0, -0.0, -0.0, -0.0, -0.0, -0.01, -0.0, 0.0, 0.0, 0.0, -0.0], "structure": {"cell_A": [[5.513, 0.0, 0.0], [0.0, 9.478, 0.0], [0.0, 0.0, 60.48]], "symbols": "O O La O Cr Cr O La O O O O La O Cr Cr O La O O O O La O Cr Cr O La O O O O La O Cr Cr O La O O O O La O Cr Cr O La O O O O La O Cr Cr O La O O O O La O Cr Cr O La O O O O La O Cr Cr O La O O O O La O Cr Cr O La O O Ba O O O Ni Ni O O O Ba Ba O O O Ni Ni O O O Ba Ba O O O Ni Ni O O O Ba Ba O O O Ni Ni O O O Ba Ba O O O Ni Ni O O O Ba Ba O O O Ni Ni O O O Ba Ba O O O Ni Ni O O O Ba Ba O O O Ni Ni O O O Ba Ba O O O Ni Ni O O O Ba Ba O O O Ni Ni O O O Ba", "substrate_atoms": 90, "positions_from_the_learned_potential_A": [[4.63, 8.43, 8.12], [2.35, 6.5, 7.9], [0.07, 6.35, 8.0], [4.5, 4.2, 8.03], [3.0, 7.85, 8.97], [0.0, 3.23, 9.15], [1.38, 2.13, 9.59], [5.48, 0.05, 10.03], [4.02, 6.71, 10.13], [0.56, 4.79, 10.1], [3.04, 9.38, 10.14], [1.2, 7.48, 10.12], [2.91, 4.65, 10.04], [4.23, 2.5, 10.33], [0.06, 6.32, 11.24], [2.7, 1.58, 11.1], [1.26, 0.68, 12.07], [2.72, 7.98, 12.22], [4.32, 5.19, 12.28], [2.37, 3.2, 12.2], [5.15, 7.89, 12.36], [1.54, 5.88, 12.42], [5.48, 3.07, 12.45], [4.01, 0.94, 12.55], [2.76, 4.73, 13.43], [0.0, 9.47, 13.43], [1.51, 8.52, 14.27], [0.03, 6.38, 14.45], [4.0, 3.63, 14.49], [0.38, 1.6, 14.51], [3.14, 6.29, 14.58], [1.25, 4.25, 14.6], [2.78, 1.51, 14.64], [4.27, 8.84, 14.82], [0.0, 3.15, 15.66], [2.76, 7.89, 15.66], [1.25, 6.94, 16.51], [2.73, 4.8, 16.69], [4.27, 2.05, 16.72], [2.37, 0.02, 16.74], [5.13, 4.71, 16.81], [1.51, 2.68, 16.84], [5.49, 9.41, 16.87], [4.0, 7.26, 17.05], [2.76, 1.58, 17.9], [0.0, 6.31, 17.9], [1.51, 5.37, 18.74], [0.03, 3.22, 18.92], [4.0, 0.47, 18.95], [0.38, 7.92, 18.98], [3.14, 3.13, 19.05], [1.25, 1.1, 19.07], [2.78, 7.83, 19.1], [4.27, 5.68, 19.29], [0.0, 9.47, 20.13], [2.76, 4.74, 20.13], [1.25, 3.79, 20.97], [2.73, 1.64, 21.16], [4.27, 8.37, 21.19], [2.37, 6.34, 21.21], [5.13, 1.55, 21.28], [1.51, 9.0, 21.3], [5.49, 6.25, 21.34], [4.0, 4.11, 21.52], [2.74, 7.88, 22.41], [0.01, 3.15, 22.39], [1.55, 2.22, 23.21], [0.03, 0.07, 23.36], [3.95, 6.72, 23.39], [0.33, 4.73, 23.46], [3.13, 9.45, 23.6], [1.16, 7.44, 23.45], [2.77, 4.64, 23.56], [4.32, 2.44, 23.78], [5.44, 6.33, 24.6], [2.82, 1.6, 24.72], [1.27, 0.71, 25.48], [2.61, 7.98, 25.74], [4.33, 5.15, 25.76], [2.47, 3.27, 25.61], [4.97, 7.98, 25.51], [1.56, 5.92, 25.52], [0.08, 3.14, 25.82], [4.12, 1.06, 26.33], [2.61, 4.96, 26.73], [5.5, 9.38, 26.63], [1.06, 8.37, 27.66], [5.41, 6.21, 28.38], [3.15, 6.4, 27.83], [1.16, 4.27, 27.72], [2.43, 1.12, 52.58], [5.19, 1.12, 52.56], [3.92, 8.23, 51.84], [0.94, 8.23, 51.84], [5.19, 9.41, 51.15], [5.19, 7.05, 51.15], [0.93, 1.12, 50.41], [3.93, 1.12, 50.41], [5.19, 8.23, 49.68], [2.43, 8.23, 49.43], [5.18, 1.13, 47.82], [2.43, 1.13, 47.63], [1.19, 8.23, 46.92], [3.67, 8.24, 46.91], [2.43, 9.42, 46.19], [2.43, 7.05, 46.19], [3.67, 1.13, 45.46], [1.19, 1.12, 45.46], [2.43, 8.23, 44.74], [5.18, 8.23, 44.55], [2.43, 1.13, 42.92], [5.18, 1.13, 42.72], [3.94, 8.23, 42.01], [0.91, 8.24, 42.01], [5.18, 9.42, 41.28], [5.18, 7.05, 41.28], [0.91, 1.13, 40.55], [3.94, 1.12, 40.55], [5.18, 8.23, 39.84], [2.43, 8.23, 39.64], [5.18, 1.13, 38.01], [2.43, 1.13, 37.81], [1.19, 8.23, 37.1], [3.67, 8.24, 37.1], [2.43, 9.42, 36.37], [2.43, 7.05, 36.37], [3.67, 1.13, 35.64], [1.19, 1.12, 35.64], [2.43, 8.23, 34.93], [5.19, 8.21, 34.74], [2.42, 1.12, 33.15], [5.17, 1.08, 32.86], [3.95, 8.18, 32.2], [0.93, 8.21, 32.16], [5.18, 9.38, 31.43], [5.19, 7.0, 31.47], [0.9, 1.09, 30.7], [3.9, 1.07, 30.73], [5.17, 8.14, 30.01], [2.45, 8.4, 29.9], [2.43, 5.86, 52.58], [5.19, 5.86, 52.56], [3.92, 3.49, 51.84], [0.94, 3.49, 51.84], [5.19, 4.67, 51.15], [5.19, 2.31, 51.15], [0.93, 5.86, 50.41], [3.93, 5.86, 50.41], [5.19, 3.49, 49.68], [2.43, 3.49, 49.43], [5.18, 5.86, 47.82], [2.43, 5.87, 47.63], [1.19, 3.49, 46.92], [3.67, 3.5, 46.91], [2.43, 4.68, 46.19], [2.43, 2.31, 46.19], [3.67, 5.87, 45.46], [1.19, 5.86, 45.46], [2.43, 3.49, 44.74], [5.18, 3.5, 44.55], [2.43, 5.86, 42.92], [5.18, 5.87, 42.72], [3.94, 3.49, 42.01], [0.91, 3.5, 42.01], [5.18, 4.68, 41.28], [5.18, 2.31, 41.28], [0.91, 5.87, 40.55], [3.94, 5.86, 40.55], [5.18, 3.49, 39.84], [2.43, 3.5, 39.64], [5.18, 5.86, 38.01], [2.43, 5.87, 37.81], [1.19, 3.49, 37.1], [3.67, 3.5, 37.1], [2.43, 4.68, 36.37], [2.43, 2.31, 36.37], [3.67, 5.87, 35.64], [1.19, 5.86, 35.64], [2.43, 3.49, 34.93], [5.18, 3.5, 34.73], [2.44, 5.84, 33.09], [5.2, 5.81, 32.89], [3.92, 3.46, 32.16], [0.91, 3.43, 32.14], [5.17, 4.64, 31.42], [5.15, 2.27, 31.41], [0.92, 5.83, 30.66], [3.98, 5.84, 30.67], [5.13, 3.47, 29.99], [2.36, 3.27, 29.87]], "relaxed_positions_A": [[4.63, 8.43, 8.12], [2.35, 6.5, 7.9], [0.07, 6.35, 8.0], [4.5, 4.2, 8.03], [3.0, 7.85, 8.97], [0.0, 3.23, 9.15], [1.38, 2.13, 9.59], [5.48, 0.05, 10.03], [4.02, 6.71, 10.13], [0.56, 4.79, 10.1], [3.04, 9.38, 10.14], [1.2, 7.48, 10.12], [2.91, 4.65, 10.04], [4.23, 2.5, 10.33], [0.06, 6.32, 11.24], [2.7, 1.58, 11.1], [1.26, 0.68, 12.07], [2.72, 7.98, 12.22], [4.32, 5.19, 12.28], [2.37, 3.2, 12.2], [5.15, 7.89, 12.36], [1.54, 5.88, 12.42], [5.48, 3.07, 12.45], [4.01, 0.94, 12.55], [2.76, 4.73, 13.43], [0.0, 9.47, 13.43], [1.51, 8.52, 14.27], [0.03, 6.38, 14.45], [4.0, 3.63, 14.49], [0.38, 1.6, 14.51], [3.14, 6.29, 14.58], [1.25, 4.25, 14.6], [2.78, 1.51, 14.64], [4.27, 8.84, 14.82], [0.0, 3.15, 15.66], [2.76, 7.89, 15.66], [1.25, 6.94, 16.51], [2.73, 4.8, 16.69], [4.27, 2.05, 16.72], [2.37, 0.02, 16.74], [5.13, 4.71, 16.81], [1.51, 2.68, 16.84], [5.49, 9.41, 16.87], [4.0, 7.26, 17.05], [2.76, 1.58, 17.9], [0.0, 6.31, 17.9], [1.51, 5.37, 18.74], [0.03, 3.22, 18.92], [4.0, 0.47, 18.95], [0.38, 7.92, 18.98], [3.14, 3.13, 19.05], [1.25, 1.1, 19.07], [2.78, 7.83, 19.1], [4.27, 5.68, 19.29], [0.0, 9.47, 20.13], [2.76, 4.74, 20.13], [1.25, 3.79, 20.97], [2.73, 1.64, 21.16], [4.27, 8.37, 21.19], [2.37, 6.34, 21.21], [5.13, 1.55, 21.28], [1.51, 9.0, 21.3], [5.49, 6.25, 21.34], [4.0, 4.11, 21.52], [2.74, 7.89, 22.38], [0.0, 3.15, 22.36], [1.51, 2.21, 23.23], [-0.0, 0.08, 23.36], [3.96, 6.77, 23.43], [0.34, 4.74, 23.46], [3.11, 9.44, 23.57], [1.17, 7.44, 23.48], [2.78, 4.66, 23.55], [4.28, 2.48, 23.72], [5.47, 6.32, 24.59], [2.81, 1.6, 24.67], [1.22, 0.72, 25.5], [2.64, 7.99, 25.68], [4.33, 5.18, 25.73], [2.45, 3.27, 25.59], [5.02, 7.94, 25.64], [1.59, 5.88, 25.55], [0.06, 3.14, 25.73], [4.07, 1.02, 26.08], [2.63, 4.9, 26.71], [5.54, 9.39, 26.64], [1.2, 8.34, 27.6], [5.46, 6.22, 28.26], [3.16, 6.29, 27.88], [1.08, 4.27, 27.68], [2.44, 1.11, 52.53], [5.19, 1.11, 52.52], [3.92, 8.22, 51.79], [0.95, 8.22, 51.79], [5.19, 9.4, 51.1], [5.19, 7.04, 51.1], [0.93, 1.11, 50.37], [3.93, 1.11, 50.37], [5.19, 8.22, 49.64], [2.43, 8.22, 49.39], [5.19, 1.11, 47.78], [2.43, 1.12, 47.59], [1.19, 8.22, 46.87], [3.67, 8.23, 46.87], [2.43, 9.41, 46.14], [2.43, 7.04, 46.14], [3.67, 1.12, 45.41], [1.19, 1.11, 45.41], [2.43, 8.22, 44.7], [5.19, 8.22, 44.51], [2.43, 1.11, 42.87], [5.19, 1.12, 42.68], [3.95, 8.22, 41.96], [0.92, 8.23, 41.96], [5.19, 9.41, 41.24], [5.19, 7.04, 41.23], [0.92, 1.12, 40.51], [3.95, 1.11, 40.51], [5.19, 8.22, 39.79], [2.43, 8.22, 39.6], [5.19, 1.11, 37.97], [2.43, 1.12, 37.77], [1.19, 8.22, 37.06], [3.67, 8.23, 37.05], [2.43, 9.41, 36.33], [2.43, 7.04, 36.33], [3.67, 1.12, 35.6], [1.19, 1.11, 35.6], [2.43, 8.22, 34.88], [5.19, 8.2, 34.69], [2.42, 1.09, 33.09], [5.18, 1.06, 32.84], [3.97, 8.17, 32.16], [0.94, 8.19, 32.13], [5.19, 9.37, 31.4], [5.2, 6.99, 31.43], [0.9, 1.09, 30.69], [3.91, 1.06, 30.71], [5.19, 8.14, 29.98], [2.47, 8.35, 29.86], [2.44, 5.85, 52.53], [5.19, 5.85, 52.52], [3.92, 3.48, 51.79], [0.95, 3.48, 51.79], [5.19, 4.66, 51.1], [5.19, 2.3, 51.1], [0.93, 5.85, 50.37], [3.93, 5.85, 50.37], [5.19, 3.48, 49.64], [2.43, 3.48, 49.39], [5.19, 5.85, 47.78], [2.43, 5.85, 47.59], [1.19, 3.48, 46.87], [3.67, 3.49, 46.87], [2.43, 4.67, 46.14], [2.43, 2.3, 46.14], [3.67, 5.86, 45.41], [1.19, 5.85, 45.41], [2.43, 3.48, 44.7], [5.19, 3.48, 44.51], [2.43, 5.85, 42.87], [5.19, 5.85, 42.68], [3.95, 3.48, 41.96], [0.92, 3.49, 41.96], [5.19, 4.67, 41.24], [5.19, 2.3, 41.23], [0.92, 5.86, 40.51], [3.95, 5.85, 40.51], [5.19, 3.48, 39.79], [2.43, 3.48, 39.6], [5.19, 5.85, 37.97], [2.43, 5.85, 37.77], [1.19, 3.48, 37.06], [3.67, 3.49, 37.05], [2.43, 4.67, 36.33], [2.43, 2.3, 36.33], [3.67, 5.86, 35.6], [1.19, 5.85, 35.6], [2.43, 3.48, 34.88], [5.19, 3.49, 34.68], [2.44, 5.84, 33.05], [5.21, 5.81, 32.86], [3.93, 3.46, 32.15], [0.9, 3.43, 32.12], [5.17, 4.62, 31.4], [5.15, 2.25, 31.4], [0.92, 5.8, 30.63], [3.98, 5.82, 30.67], [5.12, 3.45, 29.99], [2.34, 3.34, 29.87]], "largest_force_eV_per_A": 0.055}, "notes_on_the_results": {"warnings": ["The slab of LaCrO₃ carries a field, by which its levels are put 0.12 eV higher at the interface than in its middle. The values are less sure for that.", "Alone, the slab of LaCrO₃ has states deep in its gap, as a face that isn't fully reconstructed does. Its bare levels, the dipole and the work may therefore be far from a real surface's, and so may the line-up where the crystals hardly bond."]}, "run_times": ["structure search with the learned potential PET-MAD and D3 (190 atoms): 539 s on 16 vCPUs (AMD EPYC).", "r²SCAN+rVV10 potentials and edges of a bulk crystal in our DFT code, 2 runs (10 to 20 atoms): 5 to 41 s each on 16 vCPUs (AMD EPYC, Intel Xeon).", "HSE06 band edges of a bulk crystal in our DFT code, 2 runs (10 to 20 atoms): 9 to 23 s each on 16 vCPUs (AMD EPYC).", "r²SCAN+rVV10 relaxation of a slab in our DFT code, 11 runs (90 to 190 atoms): 137 to 6,839 s each on 16 vCPUs (AMD EPYC, Intel Xeon).", "r²SCAN+rVV10 single point of a slab in our DFT code, 7 runs (90 to 190 atoms): 51 to 1,290 s each on 16 vCPUs (Intel Xeon)."]}